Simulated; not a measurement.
{"formula": "Cm2AuP2O", "space_group": "C2/m", "property": "plasma frequency and Fermi velocity", "method": {"name": "r²SCAN", "program": "The DFT code and BoltzTraP2 26.3.1", "known_error": "In our tests on 28 metals, its plasma frequencies missed the measured ones by 13% in the median and were mostly too high, most of all in the magnets Fe and FeSn, at 1.7 and 2.6 times the measured."}, "notes": ["BoltzTraP2 interpolated the bands from 1009 irreducible k-points. The sums over the Fermi surface are at 300 K, without spin–orbit coupling. The plasma frequency is Drude's, unscreened. All electrons are taken to have one mean free path λ, which isn't calculated. Correlations that make electrons heavier are left out.", "In reality an actinide's 5f bands are much changed by spin–orbit coupling and by correlation, which are left out, so these figures are only a rough guide wherever those bands reach the Fermi level.", "These are the figures of the magnetic order that is given, and can change much with that order.", "The remaining notes are on the crystal's structure and ground state.", "Nearly all the compounds of Cm from which the hull is built are copies of like elements' compounds, so a missing competing phase is likelier than usual.", "r²SCAN can choose the wrong magnetic order in a metal."], "caution": "Some of these results are doubtful; see the notes after them.", "values": {"plasma_frequency_eV": 0.46, "rms_fermi_velocity_1e5_m_per_s": 2.21, "resistivity_times_mean_free_path_1e-16_ohm_m2": 548, "lowest_plasma_frequency_eV": 0.31, "highest_plasma_frequency_eV": 0.6, "resistivity_times_mean_free_path_along_best_axis_1e-16_ohm_m2": 355, "resistivity_times_mean_free_path_along_worst_axis_1e-16_ohm_m2": null}, "structure": {"cell": {"a": 15.045, "b": 4.185, "c": 9.783, "beta": 130.38}, "sites": [["Cm", "4i", 0.1312, 0, 0.4501], ["Cm", "4i", 0.1763, 0, 0.12], ["Au", "4i", 0.4152, 0, 0.2028], ["P", "4i", 0.1486, 0, 0.7648], ["P", "4i", 0.4478, 0, 0.853], ["O", "4i", 0.2788, 0, 0.4277]], "relaxed_in": "r²SCAN", "starting_structure": "a guess, made by putting other elements into another crystal's structure, with its cell estimated from like compounds, by learned potentials and a fit to DFT's volumes"}, "ground_state": {"method": "r²SCAN", "program": "dft", "energy_above_hull_meV_per_atom": 6, "magnetic_order": "antiferromagnetic", "kind_of_order_is_decided_in_this_method": false}, "notes_on_the_results": {"notes": ["The plasma frequency is 0.60 eV along b, 0.43 at 11° from a and 0.31 at 11° from the normal to the ab plane, with a root mean square of 0.46. On their own k-mesh, these sums have 0.033 states per eV and atom at the Fermi level.", "The resistivity times λ is 355 × 10⁻¹⁶ Ω m² along b, 588 at 14° from a and 1000 at 14° from the normal to the ab plane, with a harmonic mean of 548. A product of over 999 isn't given as a value, since it is only rough, and the k-mesh's noise can make it far too low.", "In this method it has few carriers, whose number rests on a slight overlap of the bands, so these figures are only rough.", "The remaining notes are on the crystal's structure and ground state.", "The magnetic order is undecided, since the lowest states are too close to rank with confidence.", "The ground state's bands, in r²SCAN, touch or overlap only slightly, and that functional can close a real gap."]}, "run_times": {"this_property": ["r²SCAN single point with band energies, 11 runs (24 atoms, 225 k-points, spin-polarised): from 3.2 min (bands at 48 k-points) to 12 min (bands at 320 k-points) on 16 vCPUs (Intel Xeon), summing to 73 min.", "BoltzTraP2, band interpolation and Boltzmann transport, 4 runs (24 atoms, 8 bands): from 2 s (48 irreducible k-points) to 5 s (1,009 irreducible k-points) on 4 vCPUs (AMD EPYC), summing to 13 s.", "Together these used 19 vCPU-hours."]}}